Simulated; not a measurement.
{"material": "P-3m1 Sc₂C(0001) on P-4m2 InGaAs₂(112) [zincblende (110)]", "family": "metals on semiconductors and insulators", "design": {"substrate": "InGaAs2", "film": "Sc2C", "fit": 1}, "method": "One abrupt interface between two stoichiometric slabs in vacuum, at 0 K, with the film strained to the substrate. Indices are on the axes of each space group's standard setting. Each crystal was relaxed beforehand in r²SCAN+rVV10 in VASP. The learned potential PET-MAD ranked its faces and endings, and with D3 chose the arrangement, and but for magnetic metals and some other magnets set the film's thinning and inner displacements and each slab's far face, which DFT holds as they are. r²SCAN+rVV10 in our DFT code (PAW, 480 eV, dipole correction) relaxed up to 6 Å on each side of the interface, and the same atoms of each slab alone, for up to three pairs of endings. The values are those of the pair with the highest work of separation less the cost of its two cuts, which is the potential's less what the bare slabs gain in DFT. Band edges are those of the unstrained bulk crystals in HSE06, plus any spin–orbit shift from r²SCAN in VASP, lined up by the atoms' potentials in each slab's middle, and followed to the interface along any field there.", "check_against_measurements": {"summary": "The barriers were compared with published measurements on 249 pairs, whatever face was measured and with a pair's two barriers related by its measured gap, and were 0.45 eV off for electrons and 0.53 for holes (root mean square), with the largest misses on wide gaps. Their differences between two substrates under one metal beat predicting none, though for electrons only narrowly without the gaps of over 5 eV, but those between two metals on one substrate didn't: they were 0.44 eV off against 0.38, though 70% of those measured at 0.2 eV or more had the right sign. The works were compared with those of 62 pairs, mostly from liquid drops on ceramics or glass and then raised by 28% (the median by which the solid metals' calculated surface energies exceed their liquids' measured surface tensions), and were 0.76 J/m² too high on average, most of all on nitrides, SiC and diamond, and their differences were worse than predicting none (1.04 against 0.54 J/m²). The dipole is unchecked. Where two metals' barriers were calculated to differ by 0.65 eV or more, the measured difference was typically a third of that, so a ranking of metals is the calculation's, and may not hold in real contacts. The 25 electron barriers that were calculated at 0.6 eV or less, with 1.5 eV or more for holes, were 0.5 eV too low on average. About a fifth of the library was added after this comparison: most of its magnets, ordered alloys and semimetals, every crystal of over 24 atoms, and those with Pr, Nd or a noble gas. Eleven electron barriers with those metals, seven of them Cr's, were then 0.77 eV off, or 0.43 without Cr on BN, which was 2.2 eV too low. Three more were stopped unfinished.", "properties": {"electron barrier": {"bar": "missed, with an error in a change of substrate of 0.63 eV, against a bar of 0.40 and 1.31 for predicting no change", "least_change_taken_as_resolved": "0.65 eV"}, "hole barrier": {"bar": "missed, with an error in a change of substrate of 0.80 eV, against a bar of 0.40 and 1.71 for predicting no change", "least_change_taken_as_resolved": "0.8 eV"}}, "failed": {"a barrier's change between two metals on one substrate": "an error of 0.44 eV, against a bar of 0.40 and 0.38 for predicting no change", "work of separation": "an error in a change of 1.04 J/m², against a bar of 0.45 and 0.54 for predicting no change"}}, "known_limit": "Against measurements of liquid metals on crystals with a gap, this method's works of separation did worse than predicting no change. They are those of ideal, clean faces, and can be many times the measured ones, above all on diamond, SiC and nitrides.", "warnings": ["InGaAs₂ is a small ordered cell, which stands for a crystal whose mixed atoms are usually disordered. Its gap and band edges may differ from a random one's by a few tenths of an eV.", "Nothing tests how far the two crystals would react in time, or whether this interface could be grown. Other faces, endings or oxygen contents can give very different values."], "caution": "Some of these results are doubtful; see the notes after them.", "substrate": {"formula": "InGaAs2", "space_group": "P-4m2", "lattice_lengths_A": [4.129, 4.129, 5.929], "face": "(112)", "cells_in_the_ending": 1, "outer_planes_before_relaxing": "InGaAs₂, InGaAs₂ at 2.2 Å", "on_the_relaxed_bare_face": "each element's outermost atom lies at a depth of 0.0 Å for As, 0.7 Å for In and 0.8 Å for Ga", "hse06_gap_eV": 0.56, "r2scan_rvv10_gap_without_spin_orbit_coupling_eV": 0.33, "spin_orbit_coupling_included": true, "bare_ionisation_energy_eV": 5.04, "bare_electron_affinity_eV": 4.49}, "film": {"formula": "Sc2C", "space_group": "P-3m1", "lattice_lengths_A": [3.322, 3.322, 5.645], "face": "(0001)", "cells_in_the_ending": 1, "outer_planes_before_relaxing": "Sc, C at 1.2 Å, Sc at 2.5 Å", "on_the_relaxed_bare_face": "each element's outermost atom lies at a depth of 0.0 Å for Sc and 1.1 Å for C", "note": "The lattice lengths are the unstrained crystal's, and the bare levels the strained film's.", "bare_work_function_eV": 4.2}, "fit": "10 cells of Sc₂C(0001) on 2 of InGaAs₂(112), with [1-100] along [1-10], in 97.2 Å² and 178 atoms; the film is strained by +1.5% and +0.2% in the plane and +0.2% along its normal", "values": {"electron_barrier_eV": -0.08, "hole_barrier_eV": 0.64, "work_of_separation_J_per_m2": 2.49, "shortest_distance_across_A": 2.69, "interface_dipole_eV": -0.21}, "standard_errors": {"electron_barrier_eV": 0.2, "hole_barrier_eV": 0.2, "interface_dipole_eV": 0.2}, "definitions": {"electron_barrier_eV": "The substrate's conduction edge less the Fermi level.", "hole_barrier_eV": "The Fermi level less the substrate's valence edge.", "work_of_separation_J_per_m2": "The energy to part the interface into two relaxed slabs, with the film still strained.", "shortest_distance_across_A": "The shortest distance between an atom of the substrate and one of the film.", "interface_dipole_eV": "How far joining raises the film's levels against the substrate's, from where a common vacuum level puts them.", "standard_errors": "Rough allowances for tied endings, a field in a slab, charge in r²SCAN's bands or a semimetal's gap on the k-mesh. They aren't statistical, and leave out the method's own error."}, "search": ["the learned potential PET-MAD, with D3's dispersion, relaxed 32 placings, and has a work of separation of 2.47 J/m² for this one", "InGaAs₂ ends, before relaxing and in one cell of its face, in InGaAs₂, InGaAs₂ at 2.2 Å", "Sc₂C ends, before relaxing and in one cell of its face, in Sc, C at 1.2 Å, Sc at 2.5 Å", "InGaAs₂'s indices are on its ordered cell's axes, and its (112) is the (110) face of its parent zincblende"], "other_endings": [], "bonding": "shortest distance across 2.69 Å (Sc–As, the film's atom first); contacts within 1.17 times their covalent radii and 0.7 Å of both atoms' shortest: Sc–As 11.3 per nm² at 2.69–3.30 Å, Sc–Ga 6.2 per nm² at 2.75–3.39 Å, Sc–In 6.2 per nm² at 2.85–3.37 Å", "structure": {"cell_A": [[5.839, 0.0, 0.0], [0.0, 16.643, 0.0], [0.0, 0.0, 50.4]], "symbols": "As In Ga As As In Ga As As In Ga As As In Ga As As In Ga As As In Ga As As In Ga As As In Ga As As In Ga As As In Ga As As In Ga As As In Ga As As In Ga As As In Ga As As In Ga As As In Ga As As In Ga As As In Ga As As In Ga As As In Ga As As In Ga As As In Ga As Sc C Sc Sc C Sc Sc C Sc Sc C Sc Sc C Sc Sc C Sc Sc C Sc Sc C Sc Sc C Sc Sc C Sc Sc C Sc Sc C Sc Sc C Sc Sc C Sc Sc C Sc Sc C Sc Sc C Sc Sc C Sc Sc C Sc Sc C Sc Sc C Sc Sc C Sc Sc C Sc Sc C Sc Sc C Sc Sc C Sc Sc C Sc Sc C Sc Sc C Sc Sc C Sc", "substrate_atoms": 88, "positions_from_the_learned_potential_A": [[4.31, 1.68, 6.79], [5.43, 3.92, 7.53], [5.42, 8.0, 7.6], [4.08, 6.08, 6.95], [1.47, 7.96, 9.13], [2.94, 1.8, 9.07], [2.93, 5.97, 9.14], [1.48, 3.97, 9.3], [4.37, 5.92, 11.18], [5.82, 8.09, 11.3], [5.82, 3.9, 11.3], [4.33, 1.92, 11.33], [1.46, 3.85, 13.27], [2.92, 6.02, 13.36], [2.92, 1.86, 13.36], [1.46, 8.18, 13.44], [4.38, 1.8, 15.35], [5.84, 3.97, 15.44], [-0.0, 8.13, 15.44], [4.38, 6.13, 15.52], [1.46, 8.08, 17.43], [2.92, 1.92, 17.52], [2.92, 6.08, 17.52], [1.46, 4.09, 17.6], [4.38, 6.03, 19.51], [-0.0, 8.19, 19.6], [5.84, 4.03, 19.6], [4.38, 2.04, 19.68], [1.46, 3.98, 21.59], [2.92, 6.15, 21.68], [2.92, 1.98, 21.68], [1.46, 8.31, 21.76], [4.35, 1.93, 23.78], [0.04, 4.05, 23.79], [5.78, 8.23, 23.67], [4.4, 6.21, 23.84], [1.39, 8.17, 25.62], [3.06, 2.0, 26.11], [2.95, 6.25, 25.82], [1.56, 4.21, 25.94], [4.12, 6.3, 28.01], [0.26, 16.08, 27.94], [0.35, 4.68, 28.0], [4.57, 2.0, 28.34], [4.31, 10.0, 6.79], [5.43, 12.24, 7.53], [5.42, 16.32, 7.6], [4.08, 14.4, 6.95], [1.47, 16.28, 9.13], [2.94, 10.12, 9.07], [2.93, 14.29, 9.14], [1.48, 12.29, 9.3], [4.37, 14.24, 11.18], [5.82, 16.42, 11.3], [5.82, 12.22, 11.3], [4.33, 10.24, 11.33], [1.46, 12.17, 13.27], [2.92, 14.34, 13.36], [2.92, 10.18, 13.36], [1.46, 16.5, 13.44], [4.38, 10.13, 15.35], [5.84, 12.29, 15.44], [-0.0, 16.45, 15.44], [4.38, 14.46, 15.52], [1.46, 16.4, 17.43], [2.92, 10.24, 17.52], [2.92, 14.4, 17.52], [1.46, 12.41, 17.6], [4.38, 14.35, 19.51], [-0.0, 16.52, 19.6], [5.84, 12.35, 19.6], [4.38, 10.36, 19.68], [1.46, 12.3, 21.59], [2.92, 14.47, 21.68], [2.92, 10.31, 21.68], [1.46, 16.63, 21.76], [4.37, 10.25, 23.65], [5.79, 12.42, 23.69], [5.83, 16.6, 23.75], [4.37, 14.58, 23.86], [1.49, 16.5, 25.73], [2.81, 10.35, 25.71], [2.87, 14.45, 25.83], [1.34, 12.49, 25.87], [4.01, 14.22, 28.03], [0.16, 8.44, 27.85], [5.84, 12.28, 27.94], [4.03, 10.4, 28.02], [2.66, 5.35, 43.61], [3.64, 3.69, 42.46], [1.69, 3.69, 41.19], [2.69, 5.39, 38.18], [3.66, 3.72, 36.96], [1.71, 3.72, 35.73], [3.59, 3.79, 32.85], [4.59, 2.07, 31.82], [2.71, 2.06, 30.46], [2.66, 8.68, 43.61], [3.64, 7.02, 42.46], [1.69, 7.02, 41.19], [2.69, 8.72, 38.18], [3.66, 7.05, 36.96], [1.71, 7.05, 35.73], [3.62, 7.1, 32.65], [4.58, 5.36, 31.57], [2.63, 5.34, 30.27], [5.58, 7.02, 43.61], [0.72, 5.35, 42.46], [4.61, 5.35, 41.19], [5.61, 7.06, 38.18], [0.74, 5.39, 36.96], [4.63, 5.39, 35.73], [0.72, 5.42, 32.75], [1.68, 3.7, 31.58], [5.53, 3.65, 30.47], [2.66, 12.01, 43.61], [3.64, 10.34, 42.46], [1.69, 10.35, 41.19], [2.69, 12.05, 38.18], [3.66, 10.38, 36.96], [1.71, 10.38, 35.73], [3.64, 10.39, 32.56], [4.61, 8.69, 31.38], [2.7, 8.7, 30.09], [5.58, 10.35, 43.61], [0.72, 8.68, 42.46], [4.61, 8.68, 41.19], [5.61, 10.38, 38.18], [0.74, 8.72, 36.96], [4.63, 8.72, 35.73], [0.75, 8.73, 32.58], [1.71, 7.03, 31.41], [5.58, 6.91, 30.28], [2.66, 15.34, 43.61], [3.64, 13.67, 42.46], [1.69, 13.67, 41.19], [2.69, 15.38, 38.18], [3.66, 13.71, 36.96], [1.71, 13.71, 35.73], [3.62, 13.67, 32.65], [4.61, 12.08, 31.38], [2.68, 12.09, 30.07], [5.58, 13.68, 43.61], [0.72, 12.01, 42.46], [4.61, 12.01, 41.19], [5.61, 13.71, 38.18], [0.74, 12.05, 36.96], [4.63, 12.05, 35.73], [0.75, 12.04, 32.58], [1.74, 10.39, 31.32], [5.61, 10.4, 30.17], [2.66, 2.03, 43.61], [3.64, 0.36, 42.46], [1.69, 0.36, 41.19], [2.69, 2.06, 38.18], [3.66, 0.4, 36.96], [1.71, 0.4, 35.73], [3.6, 0.34, 32.87], [4.59, 15.41, 31.58], [2.66, 15.43, 30.28], [5.58, 0.36, 43.61], [0.72, 15.34, 42.46], [4.61, 15.34, 41.19], [5.61, 0.4, 38.18], [0.74, 15.37, 36.96], [4.63, 15.37, 35.73], [0.74, 15.33, 32.75], [1.72, 13.74, 31.4], [5.59, 13.84, 30.25], [5.58, 3.69, 43.61], [0.72, 2.02, 42.46], [4.61, 2.02, 41.19], [5.61, 3.73, 38.18], [0.74, 2.06, 36.96], [4.63, 2.06, 35.73], [0.76, 2.07, 32.88], [1.7, 0.42, 31.61], [5.54, 0.49, 30.53]], "relaxed_positions_A": [[4.31, 1.68, 6.79], [5.43, 3.92, 7.53], [5.42, 8.0, 7.6], [4.08, 6.08, 6.95], [1.47, 7.96, 9.13], [2.94, 1.8, 9.07], [2.93, 5.97, 9.14], [1.48, 3.97, 9.3], [4.37, 5.92, 11.18], [5.82, 8.09, 11.3], [5.82, 3.9, 11.3], [4.33, 1.92, 11.33], [1.46, 3.85, 13.27], [2.92, 6.02, 13.36], [2.92, 1.86, 13.36], [1.46, 8.18, 13.44], [4.38, 1.8, 15.35], [5.84, 3.97, 15.44], [0.0, 8.13, 15.44], [4.38, 6.13, 15.52], [1.46, 8.08, 17.43], [2.92, 1.92, 17.52], [2.92, 6.08, 17.52], [1.46, 4.09, 17.6], [4.38, 6.03, 19.51], [0.0, 8.19, 19.6], [5.84, 4.03, 19.6], [4.38, 2.04, 19.68], [1.46, 3.98, 21.59], [2.92, 6.15, 21.68], [2.92, 1.98, 21.68], [1.46, 8.31, 21.76], [4.34, 1.92, 23.76], [0.04, 4.04, 23.79], [5.78, 8.23, 23.68], [4.4, 6.22, 23.84], [1.39, 8.18, 25.62], [3.08, 2.0, 26.12], [2.95, 6.26, 25.83], [1.58, 4.21, 25.93], [4.13, 6.31, 28.01], [0.35, 16.01, 27.95], [0.39, 4.72, 28.01], [4.64, 2.03, 28.31], [4.31, 10.0, 6.79], [5.43, 12.24, 7.53], [5.42, 16.32, 7.6], [4.08, 14.4, 6.95], [1.47, 16.28, 9.13], [2.94, 10.12, 9.07], [2.93, 14.29, 9.14], [1.48, 12.29, 9.3], [4.37, 14.24, 11.18], [5.82, 16.42, 11.3], [5.82, 12.22, 11.3], [4.33, 10.24, 11.33], [1.46, 12.17, 13.27], [2.92, 14.34, 13.36], [2.92, 10.18, 13.36], [1.46, 16.5, 13.44], [4.38, 10.13, 15.35], [5.84, 12.29, 15.44], [0.0, 16.45, 15.44], [4.38, 14.46, 15.52], [1.46, 16.4, 17.43], [2.92, 10.24, 17.52], [2.92, 14.4, 17.52], [1.46, 12.41, 17.6], [4.38, 14.35, 19.51], [0.0, 16.52, 19.6], [5.84, 12.35, 19.6], [4.38, 10.36, 19.68], [1.46, 12.3, 21.59], [2.92, 14.47, 21.68], [2.92, 10.31, 21.68], [1.46, 16.63, 21.76], [4.36, 10.24, 23.65], [5.8, 12.4, 23.7], [5.83, 16.59, 23.76], [4.38, 14.57, 23.86], [1.51, 16.5, 25.71], [2.84, 10.34, 25.75], [2.89, 14.44, 25.83], [1.36, 12.49, 25.86], [4.03, 14.22, 28.04], [0.22, 8.46, 27.9], [5.93, 12.27, 27.98], [4.05, 10.4, 28.05], [2.66, 5.36, 43.65], [3.64, 3.69, 42.5], [1.69, 3.69, 41.23], [2.69, 5.4, 38.22], [3.66, 3.73, 36.99], [1.71, 3.73, 35.77], [3.6, 3.76, 32.85], [4.59, 2.07, 31.73], [2.72, 2.06, 30.43], [2.66, 8.69, 43.65], [3.64, 7.02, 42.5], [1.69, 7.02, 41.23], [2.69, 8.72, 38.22], [3.66, 7.06, 36.99], [1.71, 7.06, 35.77], [3.62, 7.08, 32.72], [4.58, 5.37, 31.56], [2.64, 5.37, 30.3], [5.58, 7.02, 43.65], [0.72, 5.36, 42.5], [4.61, 5.36, 41.23], [5.61, 7.06, 38.22], [0.74, 5.39, 36.99], [4.63, 5.39, 35.77], [0.72, 5.41, 32.79], [1.69, 3.7, 31.53], [5.54, 3.68, 30.47], [2.66, 12.01, 43.65], [3.64, 10.35, 42.5], [1.69, 10.35, 41.23], [2.69, 12.05, 38.22], [3.66, 10.38, 36.99], [1.71, 10.39, 35.77], [3.64, 10.39, 32.65], [4.61, 8.7, 31.44], [2.69, 8.71, 30.18], [5.58, 10.35, 43.65], [0.72, 8.68, 42.5], [4.61, 8.68, 41.23], [5.61, 10.39, 38.22], [0.74, 8.72, 36.99], [4.63, 8.72, 35.77], [0.73, 8.73, 32.67], [1.71, 7.04, 31.45], [5.57, 6.97, 30.34], [2.66, 15.34, 43.65], [3.64, 13.68, 42.5], [1.69, 13.68, 41.23], [2.69, 15.38, 38.22], [3.66, 13.71, 36.99], [1.71, 13.71, 35.77], [3.63, 13.68, 32.72], [4.61, 12.07, 31.44], [2.68, 12.08, 30.16], [5.58, 13.68, 43.65], [0.72, 12.01, 42.5], [4.61, 12.01, 41.23], [5.61, 13.72, 38.22], [0.74, 12.05, 36.99], [4.63, 12.05, 35.77], [0.73, 12.04, 32.67], [1.73, 10.39, 31.38], [5.61, 10.4, 30.25], [2.66, 2.03, 43.65], [3.64, 0.36, 42.5], [1.69, 0.36, 41.23], [2.69, 2.07, 38.22], [3.66, 0.4, 36.99], [1.71, 0.4, 35.77], [3.61, 0.38, 32.86], [4.59, 15.4, 31.56], [2.65, 15.4, 30.31], [5.58, 0.36, 43.65], [0.72, 15.34, 42.5], [4.61, 15.34, 41.23], [5.61, 0.4, 38.22], [0.74, 15.38, 36.99], [4.63, 15.38, 35.77], [0.72, 15.35, 32.79], [1.71, 13.73, 31.45], [5.58, 13.8, 30.31], [5.58, 3.69, 43.65], [0.72, 2.03, 42.5], [4.61, 2.03, 41.23], [5.61, 3.73, 38.22], [0.74, 2.06, 36.99], [4.63, 2.06, 35.77], [0.72, 2.07, 32.87], [1.7, 0.42, 31.55], [5.55, 0.46, 30.51]], "largest_force_eV_per_A": 0.046}, "notes_on_the_results": {"warnings": ["The Fermi level has reached r²SCAN's own conduction band, whose carriers hold it back, so the barriers are less sure. The edges are read just behind the relaxed atoms.", "A negative barrier's size isn't reliable, since the edges were corrected after the charge had settled, and the k-mesh misses the band's extremum. It means that there is little or no barrier, and that the other is about the gap.", "The joined cell has rearranged, moving an atom of Sc in Sc₂C by 2.0 Å, and another search could end elsewhere.", "Alone, the slab of Sc₂C has rearranged, moving an atom of Sc by 1.9 Å, much as in the joined cell. Its bare levels are that slab's, and the work is measured against it."]}, "run_times": ["structure search with the learned potential PET-MAD and D3 (178 atoms): 320 s on 16 vCPUs (AMD EPYC).", "r²SCAN+rVV10 potentials and edges of a bulk crystal in our DFT code (4 atoms): 6 s on 16 vCPUs (AMD EPYC).", "HSE06 band edges of a bulk crystal in our DFT code (4 atoms): 7 s on 16 vCPUs (AMD EPYC).", "r²SCAN+rVV10 relaxation of a slab in our DFT code, 2 runs (88 to 178 atoms): 169 to 1,515 s each on 16 vCPUs (AMD EPYC, Intel Xeon).", "r²SCAN+rVV10 single point of a slab in our DFT code (178 atoms): 263 s on 60 vCPUs (AMD EPYC).", "r²SCAN+rVV10 single point of a slab in our DFT code (88 atoms): 146 s on 16 vCPUs (AMD EPYC).", "r²SCAN+rVV10 relaxation of a slab in our DFT code (90 atoms): 635 s on 16 vCPUs (Intel Xeon).", "r²SCAN+rVV10 single point of a slab in our DFT code (90 atoms): 484 s on 16 vCPUs (Intel Xeon)."]}